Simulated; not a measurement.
{"film": "amorphous In–Ga–Zn oxide (In:Ga:Zn = 1:1:2)", "defect": "a doubly ionised oxygen vacancy", "series": "Oxygen vacancies in whole cells of amorphous In–Ga–Zn oxides, from film to film", "method": "Plane-wave PAW DFT in our DFT code, at the one k-point (¼, ¼, ¼) and at the film's own fixed lattice. r²SCAN found the structures, with the middle of a smooth cutoff at 330 eV in the searches and then at 540 eV. HSE06, DD-PBE0 and HISS are single points at those structures, at 510 eV. DD-PBE0 has 1/ε∞ = 0.28 of exact exchange, by the film's calculated ε∞, and HISS is a double range-separated hybrid. An even number of electrons was relaxed without spin, and then tested for a lower magnetic state in r²SCAN, but not in the hybrids. \"HSE06, relaxed\" has each structure converged again in HSE06. The search alone was at the k-point (½, ½, ½). A site is named by the metals about its O in the perfect film. A vacancy's site is the O's place that is left over when all O are matched to those by the least movement. The vacancy was relaxed at every O, and again with each near O halfway into it. Further starts came from a learned potential, which relaxed nine hard shakes at every O, and annealed the 16 lowest sites for 16 ps at up to 900 K. The neutral vacancy was relaxed at every O and about the lowest ionised forms, with metals drawn together, but had no anneal of its own, which may raise the level. A neutral form counts only if it keeps its electrons, though one that gives them to the conduction band may lie lower. A minimum or a hop wasn't kept if its atoms that move over 0.5 Å (16 or more, for a neutral form) form a chain across the cell, and so join their own images. A glass can relax for good when it's disturbed. So at low or limiting minima the defect was undone and the film relaxed, and any gain of over 0.05 eV was added back there, and at each minimum that is nearer to that film than to the first. That test can miss a gain, so a low site may still owe some of its depth to one. It can also find a gain that a form hadn't taken, which puts that form too high. A vacancy's O was put back in its own place and in other holes, 24 of them for the lowest sites. Hops between those minima were then tried in rounds, the likeliest to carry the flow first, by nudged elastic bands, and each saddle was converged and relaxed down both sides. It gets the lesser of their gains, and lies no lower than either. A converged elastic band also joins its own ends, at its top, and a low one that failed to was run longer, with twice the images. A band can step over a narrow saddle or a gain, or pass through a minimum or a hop that spans the cell, and so may join its ends too low. A minimum's chain across the cell was counted from the first film. But once the search had ended, up to two refused minima of charge +2 were tested further, if they lay over 0.05 eV under the lowest and had no chain as counted from a film that had relaxed for good. Each was kept if it stayed that low after more tests for a gain, and also after allowing for its change against plain vacancies in a cell four times as large. A gain that those tests found was also added back at any kept minimum that is nearer to its film than to every earlier one. The long-range barrier is the top of the lowest way that was found from a site to its own periodic image, over the cell's lowest site, without the zero-point energy. The diffusivity D is that of one defect in equilibrium on the whole periodic network, as the mean of three axes. The search aims at the lowest way in any direction, so D is often that of one channel, which repeats from cell to cell. Rates are from harmonic transition-state theory with quantum modes and no thermal expansion, times Skodje and Truhlar's tunnelling factor for a parabolic barrier. A prefactor is one saddle's rate divided by exp(−barrier/kT), so it includes the zero-point energy, which the barrier leaves out. Every method's rate has r²SCAN's prefactor, in which any other mode within 15 cm⁻¹ of zero counts as 15. The modes are the whole cell's, at the search's settings. A site's share of the time includes its vibrations' free energy, and a rate from the lowest site counts only for that site's share. Only the sites and saddles that matter most were converged at 540 eV, and have their own hybrids and modes. The rest keep the search's energies, moved as those moved on average, though a hybrid can reorder them by a few tenths of an eV. A linear fit of ours, of the hybrids' energies to interatomic distances, then picked any further minima of charge +2 that a hybrid might put under the lowest, and up to three of those were converged too. One was passed over if it lay in another relaxed film, or if its own or a neighbour's undoing showed a gain in r²SCAN, or by that fit one of over half its depth in a hybrid. No value is the fit's. It also picked saddles to converge, where their assumed heights made a hybrid's way across seem too low or too high. A step's free energy is never taken as lower than that of either end. Where unconverged minima more than halved D in that way, the weightiest were converged too. A missed hop would make D too low, and a missed deeper site too high. A real film also has rarer and deeper sites than one cell, and other defects that trap, so fewer defects should move more slowly there. A formation energy has the Fermi level at the same method's conduction edge, with the atoms at rest, counts O from ½O₂ and H from ½H₂, and has Kumagai and Oba's correction for a charge's images, as the mean over the cell's converged structures at that charge. The level is the Fermi level at which the lowest forms that were found at the two charges tie, wherever they lie in the cell. It's counted from that edge, so one in the gap is negative. D is the vacancy's, as the net flow of O that it carries, and not a tracer's. D at the edge is for the Fermi level at the conduction edge, if the ionised vacancy freely becomes the cell's lowest neutral one, which is assumed not to move. That one's hops would raise it, and a lower neutral form would lower it. It leaves out the charge +1, and the change in vibrations between those two. In, Ga and Zn count as bonded to O within 2.65, 2.35 and 2.5 Å, and to H within 2.45, 2.2 and 2.25. A bond to O is broken or made if it passes that by 0.15 Å on both sides.", "film's_making": "The film is modelled by 8 cubic, periodic and stoichiometric cells of 162 atoms, with no surface and no hydrogen of their own. A learned potential cooled each from a melt, at 30 K/ps from 1,900 to 700 K, at no pressure. Most compositions were cooled more slowly, but those like this one then tend to crystallise. r²SCAN relaxed the cells to zero pressure, though a cube keeps a shear stress of about 1 GPa, and aged them: it put a vacancy (neutral, and +2) or a proton at each O, or a hydride beside each metal atom, relaxed, undid that and relaxed again, and kept any form that was over 0.04 eV lower with no O–O or metal–metal bond. A wider search can still find lower ones. A sputtered or ALD film isn't made so, and its structure may differ.", "known_errors": "An ionised vacancy's change fills much of so small a cell, so one cell's figures are rough. In six cells of different compositions, r²SCAN's search went on with more starts at every O, about 65% more hops and a longer anneal at 1,000 K. That found a lower way across in three, by 0.10 to 0.32 eV, and moved the barrier by 0.13 eV (root mean square; 9%) and D at 300 °C by 0.9 of a decade. In 12 cells the lowest site and the two weightiest saddles were converged again in a cell eight times as large, in r²SCAN at the lower cutoff and with no new search. The heights of 19 saddles moved by 0.27 eV (root mean square; 19% of the mean barrier), and by up to 0.8, while 5 didn't converge. None of those cells was of lowered density. A minimum that is nearer to several relaxed films than to the first takes the greatest of their gains, which may be too much. At the search's own sites every method takes r²SCAN's gain, which the lowest has in about a third of the cells. Some of a site's depth in a hybrid may be a gain of the film's that r²SCAN lacks. The remaining tests were of single hops in such films. At the full cutoff and with opposite finite differences, 12 hops' r²SCAN prefactors moved by 0.08 of a decade (root mean square; 20%), but the harmonic approximation itself wasn't tested. At the same structures, 31 r²SCAN barriers differed in VASP by 0.05 eV (root mean square; 6%). Against the RPA at the same structures, 36 barriers of defects with H were on average 12% lower in r²SCAN, and 7 to 8% in HSE06 and DD-PBE0, while HISS's scattered by 12%. For 24 of bare vacancies, the root mean square difference was 5% in HSE06 and DD-PBE0, 10% in r²SCAN and 14% in HISS.", "lab_check": "We found no measured barrier or rate that is known to be this defect's, so these values are unchecked. Models of films' anneals and transistors' drift that were built on like calculations have missed their tests against measurements.", "cell": {"name": "cell 2", "atoms": "In18 Ga18 Zn36 O90", "side_Å": 12.79, "film's_density_g/cm³": 5.67, "defects_per_cm³": "5e+20"}, "search": "661 relaxations and 630 tried hops gave 577 minima and 324 saddles that were kept. Of those, 4 sites and 13 tops were converged at 540 eV and kept, which in r²SCAN at 300 °C have 95% of the defect's time and 40% of the resistance. The main ones are given.", "lowest_sites": [{"site": "O 141 (InGaZn)", "film's_change": {"furthest_move": "O by 1.55 Å", "move_over_0.5_Å": "13 O, 6 Zn, 1 In and 1 Ga", "bonds_broken": "2 In–O, 1 Ga–O and 8 Zn–O", "bonds_made": "3 In–O, 2 Ga–O and 7 Zn–O"}, "over_the_lowest_eV": {"r²SCAN": 0.0, "HSE06": 0.0, "DD-PBE0": 0.0, "HISS": 0.02, "HSE06, relaxed": 0.0}, "share_of_the_defect's_time_in_r²SCAN": {"100 °C": "92%", "400 °C": "46%"}}, {"site": "O 95 (InZn2)", "film's_change": {"furthest_move": "O by 1.31 Å", "move_over_0.5_Å": "5 O, 4 Zn and 1 Ga", "bonds_broken": "1 In–O, 1 Ga–O and 5 Zn–O", "bonds_made": "1 In–O, 1 Ga–O and 4 Zn–O"}, "over_the_lowest_eV": {"r²SCAN": 0.15, "HSE06": 0.14, "DD-PBE0": 0.16, "HISS": 0.14, "HSE06, relaxed": 0.13}, "share_of_the_defect's_time_in_r²SCAN": {"100 °C": "3%", "400 °C": "11%"}}, {"site": "O 141 (InGaZn)", "film's_change": {"furthest_move": "O by 1.49 Å", "move_over_0.5_Å": "11 O, 4 Zn, 1 In and 1 Ga", "bonds_broken": "2 In–O and 7 Zn–O", "bonds_made": "2 In–O, 2 Ga–O and 6 Zn–O"}, "over_the_lowest_eV": {"r²SCAN": 0.16, "HSE06": 0.1, "DD-PBE0": 0.08, "HISS": 0.0, "HSE06, relaxed": 0.09}, "share_of_the_defect's_time_in_r²SCAN": {"100 °C": "4%", "400 °C": "25%"}}], "lowest_way_across_in_r²SCAN": {"steps": 23, "sites": "O 87 (InGaZn2), O 130 (GaZn3), O 123 (In2Zn2), O 128 (In2GaZn), O 95 (InZn2), O 74 (InGaZn2), O 130 (GaZn3), O 73 (InGaZn2), O 130 (GaZn3), O 73 (InGaZn2), O 88 (In2Ga), O 87 (InGaZn2)"}, "limiting_steps": [{"step": "the film rearranges about the defect", "top": "a saddle", "sites": ["In2Ga", "InGaZn2"], "O_moves_Å": 1.49, "film's_change": {"furthest_move": "O by 1.49 Å", "move_over_0.5_Å": "3 O", "bonds_broken": "1 In–O and 1 Zn–O", "bonds_made": "1 In–O and 1 Zn–O"}, "moving_O's_metals": "Ga at 1.89 Å (5 O), Zn at 1.94 Å (4 O)", "atoms_within_3.5_Å_of_the_moving_O_xyz": "O 0.00 0.00 0.00; Ga 1.58 0.49 -0.92; Zn -0.58 -1.75 0.60; O 2.57 -0.54 0.48; O 0.38 1.54 -2.18; In 1.64 -0.15 2.29; O -0.17 -1.37 2.66; O -2.54 -1.03 1.22; Zn -1.49 0.15 2.61; O -2.12 1.70 1.34; In -1.45 0.81 -2.59; Ga -3.21 0.50 0.42; O 0.13 1.41 3.00; In -0.30 2.96 1.53; O -3.07 0.37 -1.37; O 2.35 -0.36 -2.43; O 2.64 2.07 -0.76; O 0.25 -3.47 0.16", "imaginary_wavenumber_cm⁻¹": 122, "over_the_lowest_site_eV": {"r²SCAN": 1.35, "HSE06": 1.4, "DD-PBE0": 1.42, "HISS": 1.49, "HSE06, relaxed": 1.4}, "prefactor_from_r²SCAN's_lowest_site_THz": {"100 °C": 27.0, "200 °C": 30.0, "300 °C": 32.0, "400 °C": 33.0}, "share_of_the_network's_resistance_in_r²SCAN": {"100 °C": "33%", "400 °C": "7%"}, "sets_the_barrier_in": ["r²SCAN"]}, {"step": "O moves into the vacancy", "top": "a saddle", "sites": ["InGaZn2", "GaZn3"], "O_moves_Å": 1.62, "film's_change": {"furthest_move": "O by 1.62 Å", "move_over_0.5_Å": "8 O, 3 Zn and 2 In", "bonds_broken": "4 In–O and 4 Zn–O", "bonds_made": "2 In–O and 7 Zn–O"}, "moving_O's_metals": "Ga at 1.98 Å (6 O), In at 2.00 Å (5 O), Zn at 2.04 Å (4 O)", "atoms_within_3.5_Å_of_the_moving_O_xyz": "O 0.00 0.00 0.00; Ga 1.53 -0.13 1.25; In -1.19 1.46 -0.68; Zn -0.87 -1.61 0.88; O 0.26 -1.15 2.44; O 2.07 -1.75 0.20; O 2.65 1.03 0.11; O -2.88 -0.06 -0.69; O 1.15 1.50 2.35; Zn 1.05 -0.18 -2.85; O -0.63 -2.95 -0.52; Ga 1.14 -2.78 -1.00; O 0.35 3.08 -0.73; Zn -0.52 0.71 3.09; In 1.69 2.87 0.85; Zn 3.26 -0.76 -0.92", "imaginary_wavenumber_cm⁻¹": 63, "over_the_lowest_site_eV": {"r²SCAN": 1.35, "HSE06": 1.46, "DD-PBE0": 1.45, "HISS": 1.39, "HSE06, relaxed": 1.45}, "prefactor_from_r²SCAN's_lowest_site_THz": {"100 °C": 130.0, "200 °C": 170.0, "300 °C": 200.0, "400 °C": 210.0}, "share_of_the_network's_resistance_in_r²SCAN": {"100 °C": "10%", "400 °C": "10%"}, "sets_the_barrier_in": ["HISS"]}, {"step": "O moves into the vacancy", "top": "a saddle", "sites": ["InGaZn2", "GaZn3"], "O_moves_Å": 2.36, "film's_change": {"furthest_move": "O by 2.36 Å", "move_over_0.5_Å": "1 O, 3 Zn and 1 In", "bonds_broken": "1 In–O and 4 Zn–O", "bonds_made": "2 In–O and 3 Zn–O"}, "moving_O's_metals": "Zn at 1.85 Å (4 O), Ga at 1.89 Å (5 O), In at 2.38 Å (6 O), Zn at 2.40 Å (4 O)", "atoms_within_3.5_Å_of_the_moving_O_xyz": "O 0.00 0.00 0.00; Zn 1.48 -1.03 -0.39; Ga -0.91 1.49 -0.74; In -0.68 0.68 2.18; Zn -0.87 -0.87 -2.05; O -2.41 -0.09 -1.19; O -1.76 1.87 0.82; O 0.60 2.65 -0.92; Zn -2.98 -1.11 0.45; O 1.61 -2.75 0.47; O 0.73 2.35 2.20; O 3.28 -0.39 0.35; O -0.25 -2.71 -2.10; O -2.40 -0.73 2.38", "imaginary_wavenumber_cm⁻¹": 43, "over_the_lowest_site_eV": {"r²SCAN": 1.37, "HSE06": 1.4, "DD-PBE0": 1.38, "HISS": 1.24}, "prefactor_from_r²SCAN's_lowest_site_THz": {"100 °C": 6.7, "200 °C": 9.7, "300 °C": 12.0, "400 °C": 14.0}, "share_of_the_network's_resistance_in_r²SCAN": {"100 °C": "6%", "400 °C": "5%"}, "notes": ["Here, a run in relaxed HSE06 failed."]}, {"step": "O moves into the vacancy", "top": "a saddle", "sites": ["GaZn3", "InGaZn2"], "O_moves_Å": 1.64, "film's_change": {"furthest_move": "O by 1.64 Å", "move_over_0.5_Å": "6 O, 3 Zn and 1 In", "bonds_broken": "2 In–O and 6 Zn–O", "bonds_made": "3 In–O and 3 Zn–O"}, "moving_O's_metals": "Ga at 2.01 Å (6 O), In at 2.02 Å (5 O), Zn at 2.06 Å (4 O)", "atoms_within_3.5_Å_of_the_moving_O_xyz": "O 0.00 0.00 0.00; Ga 1.55 -0.17 1.26; In -1.23 1.53 -0.48; Zn -0.86 -1.63 0.93; O 0.26 -1.13 2.47; O 2.08 -1.77 0.22; O 2.69 1.00 0.14; Zn 0.95 -0.21 -2.71; O -3.00 0.11 -0.39; O 1.26 1.47 2.42; O -0.58 -3.04 -0.37; O 0.32 3.11 -0.59; Ga 1.15 -2.84 -0.95; Zn -0.44 0.71 3.14; In 1.76 2.84 0.89; Zn 3.28 -0.79 -0.91", "imaginary_wavenumber_cm⁻¹": 68, "over_the_lowest_site_eV": {"r²SCAN": 1.27, "HSE06": 1.39, "DD-PBE0": 1.4, "HISS": 1.4, "HSE06, relaxed": 1.39}, "prefactor_from_r²SCAN's_lowest_site_THz": {"100 °C": 3.8, "200 °C": 4.8, "300 °C": 5.4, "400 °C": 5.8}, "share_of_the_network's_resistance_in_r²SCAN": {"100 °C": "3%", "400 °C": "1%"}, "sets_the_barrier_in": ["HSE06", "DD-PBE0", "HSE06, relaxed"]}], "long-range_barrier_eV": {"r²SCAN": 1.35, "HSE06": 1.39, "DD-PBE0": 1.4, "HISS": 1.39, "HSE06, relaxed": 1.39}, "its_range_across_methods": {"eV": 0.05, "percent_of_their_mean": 4}, "that_barrier_plus_the_lowest_site's_formation_energy_eV": {"r²SCAN": 3.24, "HSE06": 3.6, "DD-PBE0": 4.51, "HISS": 4.71, "HSE06, relaxed": 3.66}, "plainly_relaxed_vacancies_over_the_lowest_site_in_r²SCAN_eV": {"least": 0.28, "median": 1.88}, "level_(+2/0)_between_the_lowest_forms,_from_the_conduction_edge_eV": {"r²SCAN": 0.45, "HSE06": 0.19, "DD-PBE0": -0.23, "HISS": -0.21, "HSE06, relaxed": 0.15}, "Arrhenius_fit_of_D": {"activation_energy_eV": {"r²SCAN": 1.33, "HSE06": 1.39, "DD-PBE0": 1.4, "HISS": 1.34, "HSE06, relaxed": 1.39}, "log10_of_D0_in_cm²/s": {"r²SCAN": -1.1, "HSE06": -1.1, "DD-PBE0": -1.1, "HISS": -1.7, "HSE06, relaxed": -1.1}}, "notes": ["The defect was undone at 71 minima of charge +2, and gains of up to 0.81 eV were added back at 58 of all 577.", "In the search's r²SCAN a refused minimum lay 0.28 eV (21% of the long-range barrier) under the lowest site, in a film that had relaxed for good, with the gain that was then known added back. It wasn't kept, as its own or a neighbouring minimum's test found a still lower film, though it may not have taken all that gain.", "At 2 of the converged sites and tops the run in relaxed HSE06 failed or moved away, so the HSE06 single point stands in, plus the others' mean change on relaxing."], "run_times": ["rough r²SCAN relaxations of a search, in our DFT code, 266 runs (162 atoms): 40 to 1,605 s each on 4 vCPUs (AMD EPYC, Intel Xeon).", "rough r²SCAN searches for saddles, from guesses or nudged elastic bands, with their descents, in our DFT code, 244 runs (161 atoms): 187 to 5,751 s each on 4 vCPUs (AMD EPYC, Intel Xeon).", "rough r²SCAN nudged elastic bands with twice the images, and their saddles and descents, in our DFT code, 3 runs (161 atoms): 1,050 to 1,884 s each on 8 vCPUs (AMD EPYC).", "r²SCAN relaxation and single point, in our DFT code, 4 runs (161 atoms): 136 to 641 s each on 8 vCPUs (AMD EPYC, Intel Xeon).", "single points in HSE06, DD-PBE0, HISS, with the search for lower states, in our DFT code, 16 runs (161 atoms): 38 to 55 s each on one H100.", "HSE06 relaxation and single point, in our DFT code (161 atoms): 324 s on 16 vCPUs (AMD EPYC).", "the whole cell's rough r²SCAN force constants, by finite differences, in our DFT code, 14 runs (161 atoms): 121 to 159 s each on one H100.", "HSE06 relaxation and single point, in our DFT code, 3 runs (161 atoms): 23 to 26 s each on one H100.", "single points in HSE06, DD-PBE0, HISS, with the search for lower states, in our DFT code (161 atoms): 635 s on 16 vCPUs (AMD EPYC).", "r²SCAN saddle search and single point, in our DFT code, 13 runs (161 atoms): 170 to 333 s each on 8 vCPUs (AMD EPYC, Intel Xeon).", "HSE06 saddle search and single point, in our DFT code, 11 runs (161 atoms): 28 to 49 s each on one H100.", "the whole cell's rough r²SCAN force constants, by finite differences, in our DFT code, 3 runs (161 atoms): 6,640 to 7,668 s each on 4 vCPUs (AMD EPYC).", "the molecule O₂ in each method, in our DFT code (2 atoms): 54 s on one H200."]}